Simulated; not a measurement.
{"formula": "Ag2UO2(PO4)2", "space_group": "C2/m", "property": "magnetic ground state among collinear orders", "method": {"name": "r²SCAN", "program": "dft", "known_error": "On insulators without a U in our tests, it told rightly whether a magnet has a net moment or is an antiferromagnet in 124 of 135, missed measured ordered moments by 0.4 μB on average, and gave an order to 9 of 22 that really have none. Its competing phases and elements may have used any of our builds. Put on one zero, their energies agreed within 0.13 meV per atom in nine of ten, but about one magnetic run in fifty ended in another state."}, "notes": ["The moments are spins alone, and a site's is that within a sphere whose radius is about 0.4 of its atom's shortest bond.", "The values with spin–orbit coupling rest on a further run, with no atom moved and the spins started along c. All the others leave it out."], "caution": "Some of these results are doubtful; see the notes after them.", "structure": {"cell": {"a": 14.067, "b": 6.13, "c": 5.293, "beta": 105.11}, "sites": [["Ag", "4e", 0.25, 0.25, 0], ["U", "2c", 0, 0, 0.5], ["P", "4i", 0.3567, 0, 0.5736], ["O", "4i", 0.0849, 0, 0.8186], ["O", "4i", 0.2877, 0, 0.2895], ["O", "4i", 0.2891, 0, 0.7652], ["O", "8j", 0.0838, 0.2901, 0.3833]], "relaxed_in": "r²SCAN", "starting_structure": "a guess, made by putting other elements into another crystal's structure, and relaxing or resizing it with learned potentials"}, "values": {"magnetic_order": "antiferromagnetic", "kind_of_order_is_decided_in_this_method": true, "net_moment_μB_per_formula_unit": 0.0, "site_moments_μB": {"Ag": [0.46, -0.46]}, "with_spin_orbit": {"sizes_of_spin_moments_μB": {"Ag": 0.45}}, "without_it_on_the_same_k_points": {"sizes_of_spin_moments_μB": {"Ag": 0.46}}, "list_of_orders": [{"order": "the ground state's order (spins opposed in all of the Ag–Ag pairs at 3.06 Å, all at 5.29 Å and none at 7.03 Å)", "energy_meV_per_magnetic_atom": -53}, {"order": "spins opposed in all of the Ag–Ag pairs at 3.06 Å, all at 5.29 Å and all at 7.03 Å", "energy_meV_per_magnetic_atom": -53}, {"order": "spins opposed in half of the Ag–Ag pairs at 3.06 Å, all at 5.29 Å and half at 7.03 Å", "energy_meV_per_magnetic_atom": -39}, {"order": "spins opposed in all of the Ag–Ag pairs at 3.06 Å, none at 5.29 Å and all at 7.03 Å", "energy_meV_per_magnetic_atom": -30}, {"order": "parallel spins", "energy_meV_per_magnetic_atom": 0}]}, "ground_state": {"method": "r²SCAN", "program": "dft", "energy_above_hull_meV_per_atom": 0}, "notes_on_the_results": {"notes": ["By their coarse meshes of k-points, the list's energies can be several meV off.", "Spins are opposed in all of the Ag–Ag pairs at 3.06 Å.", "This is the lowest state found from 19 collinear starts. The list's distances and energies, per Ag, are from rougher runs with fewer k-points, on one structure close to the final one. With the two compared states relaxed and with the full k-points, this state lies 24 meV per Ag below parallel spins. The list leaves out further states, from −22 up. In the list, the state at 0 is a metal.", "Without a U, the gap in r²SCAN of a compound with moments on an open d shell can be several times too narrow."]}}